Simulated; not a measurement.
{"step": "Ti(N(CH3)2)2Cl2* → Ti(CH3NCH2)(N(CH3)2)Cl2* + H*", "face": "TiN(100)", "method": "r²SCAN+rVV10 single points in two plane-wave PAW programs, our DFT code and VASP 6.6.1 (at 600 eV, mostly on its GW or hard potentials, with real-space projectors and from a rough start in RPBE), on a saddle and the minima on its two sides, as rev-vdW-DF2 made them from a learned potential's path. They share the slab of 96 atoms, the k-mesh and the smearing. Both values are without spin, so that they can be compared. rev-vdW-DF2 found no moment at the saddle, though r²SCAN may have a lower, magnetic state. The minima needn't be the lowest states of the reactants and products, and a star marks what is adsorbed. This tests the programs, and says nothing of the functional's own error.", "bonded": {"before": "Ti to 1 N and 4 Ti; N to 1 Ti (×2); Cl to 1 Ti (×2)", "top": "Ti to 1 N and 4 Ti; N to 1 Ti; H to 1 Ti; Cl to 1 Ti (×2)", "after": "Ti to 1 N and 4 Ti; N to 1 Ti; H to 1 Ti; Cl to 1 Ti (×2)"}, "top_above_the_minimum_before_it_eV": {"our DFT code": 1.844, "VASP": 1.851, "difference": "0.007 eV, 0.4% of their mean size"}, "top_above_the_minimum_after_it_eV": {"our DFT code": 0.568, "VASP": 0.568, "difference": "0.000 eV, 0.0% of their mean size"}, "run_times": ["r²SCAN+rVV10 single point on a slab in our DFT code, with a search for lower electronic states, 3 runs (117 atoms): 215 to 345 s each on 16 vCPUs (AMD EPYC, Intel Xeon)."]}